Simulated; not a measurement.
{"subject": "Diffusion of the Mo vacancy along the coincidence interface of tetragonal MoSi2(110) with N-terminated wurtzite AlN(000-1)", "series": ["Vacancies, alone or with a guest, diffusing along the coincidence interface of tetragonal MoSi2(110) with N-terminated wurtzite AlN(000-1), in which the moving element changes", "Diffusion of the Mo vacancy along interfaces of MoSi2 (C11b), in which the liner or cap changes"], "method": "Plane-wave PAW r²SCAN, at a cutoff of 510 eV, with no spin–orbit coupling, zero-point energy, tunnelling or entropy. The periodic cell has 153 sites and one defect, 9.0 Å from its images. Its size is fixed, as are the atoms at its second interface, 15.7 Å away through the MoSi2 and 10.5 Å on the other side. The perfect crystal's cell has 81 sites, and meshes that are about as dense. The perfect crystal's lowest form was also relaxed in r²SCAN in a cell of 432 sites. That changes its lowest energy by +0.00 eV in r²SCAN, +0.00 eV in PBEsol and +0.00 eV in RPBE, and the segregation energies count from there. The perfect crystal's barriers are still the smaller cell's. A learned potential proposed the defect's forms and the hops between them, some of several atoms at once, from 4.5 Å into the MoSi2, where heights are negative, to 1.0 Å beyond the interface. An optimiser of ours then relaxed on r²SCAN's forces the forms that might be lowest, and the forms and saddles of the lowest routes, aiming at 0.03 eV/Å, on 6 k-points and with a Gaussian smearing of 0.25 eV. Those runs had no spin. Hops in which atoms pass from site to site in a ring round the cell, or that take an antisite about half its width from the rest of the defect, were left out. Each relaxed hop was traced from end to end, in steps that move no atom by more than about 1 Å, so a short one may have no points but its ends and its top. No frequencies were calculated. Each energy is a single point on 30 k-points, with a search for lower electronic states, extrapolated from a smearing of 0.15 eV. There the program solves a few k-points and interpolates to the rest, and the search's trials take a coarser mesh. The other methods are such single points on r²SCAN's deciding structures, on 30 k-points, scaled to their own volume of MoSi2: PBEsol (480 eV, lengths × 0.9978) and RPBE (480 eV, lengths × 1.0101). Lengths, charges and moments are r²SCAN's. A route is a chain of hops that carries the defect on without end, at least partly along the named direction, and its migration barrier is its highest point over that defect's lowest form. Either element could hop into the vacancy, making antisites near it (up to three in the search's starts), so the defect is any such group that lacks one Mo atom, and it travels whole. Routes that need a second vacancy are left out. The clean interface has the crystal's composition, and a strongly bound defect may mean that a real one doesn't. Each migration barrier counts from the lowest state in its own cell, so where the interface binds the mover it can have a higher one than the crystal and still carry more.", "known_errors": "In random cases without a gap, a second search, twice as hard and on another potential, changed the easiest direction's value by 0.03 eV on average (2% of the mean value), and by over 0.1 eV in 4 of 32, and the other direction's by 0.02 eV on average (1% of the mean value), and by over 0.1 eV in 3 of 32. In tests, mostly of metals' grain boundaries, a new search in a cell of about twice the area changed the easiest direction's value by 0.15 eV on average (8% of the mean value), and by over 0.1 eV in 7 of 12, and the other direction's by 0.13 eV on average (6% of the mean value), and by over 0.1 eV in 3 of 11. One ordered boundary or interface at 0 K isn't a real one, which is more disordered and has many routes. In MoSi2 and WSi2 a defect's energy can converge slowly with the cell's size. So a weak binding's sign may differ at a lower coverage. ", "lab_check": "This sort missed its lab check, of activation energies along wires' interfaces. Differences between liners or caps were off by 0.39 eV, or 128% of their measured size. Real liners and caps are often amorphous, and ours are crystals.", "clean_interface": {"method": "r²SCAN", "surface_cells_of_wire_and_partner": [4, 9], "angle_between_their_shortest_lattice_vectors_deg": 0.1, "wire_strain_percent": 0, "partner_principal_strains_percent": [-2.8, -3.1], "wire_thickness_A": 15.7, "partner_thickness_A": 10.5, "wire_atoms_in_a_full_layer": 12, "wire_atoms_added_at_the_interface": 9, "wires_outer_layers": [{"atoms": 9, "spacing_from_the_partners_first_layer_A": 1.87}], "pairs_across_the_interface": {"Mo-Al": {"shortest_A": 3.15, "within_3.3_A": {"pairs_per_nm2": 9.9, "mean_A": 3.2}}, "Mo-N": {"shortest_A": 2.15, "within_2.7_A": {"pairs_per_nm2": 4.2, "mean_A": 2.19}}, "Si-Al": {"shortest_A": 2.7, "within_2.78_A": {"pairs_per_nm2": 2.8, "mean_A": 2.71}}, "Si-N": {"shortest_A": 1.78, "within_2.18_A": {"pairs_per_nm2": 8.5, "mean_A": 1.81}}}, "work_of_parting_one_layer_within_the_wire_J_m2": 3.26, "found_by": "learned potentials' searches over translations and the number of the wire's formula units, with the lowest forms relaxed in r²SCAN. The orientation and termination were chosen, and the interface was kept sharp."}, "in_the_perfect_crystal": [{"defect": "the Mo vacancy", "searched": {"PET-MAD": {"starts": 284, "forms": 222, "paths": 147}, "r²SCAN": {"forms": 8, "paths": 6, "further_tops_looked_at": 8}}, "forms": [{"form": "A", "emptiest_Mo_site_before_it_was_emptied": {"neighbours_A": {"Si": [2.6, 2.6, 2.6, 2.6, 2.6, 2.6, 2.6, 2.6, 2.62, 2.62], "Mo": [3.2, 3.2, 3.2, 3.2]}, "next_atom_beyond_those_A": 4.14, "Voronoi_volume_A3": 13.3}, "nearest_atom_to_that_site_now_A": 2.54, "over_the_lowest_form_eV": {"r²SCAN": 0.0}}, {"form": "B", "antisites": ["Si on Mo, 2.6 Å from the empty site"], "element_of_the_empty_site": "Si", "emptiest_Si_site_before_it_was_emptied": {"neighbours_A": {"Si": [2.58, 2.63, 2.63, 2.63, 2.63, 3.2, 3.2, 3.2, 3.2], "Mo": [2.6, 2.6, 2.6, 2.6, 2.62]}, "next_atom_beyond_those_A": 4.11, "Voronoi_volume_A3": 13.4}, "nearest_atom_to_that_site_now_A": 2.43, "over_the_lowest_form_eV": {"r²SCAN": 2.74}}, {"form": "C", "antisites": ["Si on Mo, 5.2 Å from the empty site"], "element_of_the_empty_site": "Si", "emptiest_Si_site_before_it_was_emptied": {"neighbours_A": {"Si": [2.58, 2.63, 2.63, 2.63, 2.63, 3.2, 3.2, 3.2, 3.2], "Mo": [2.6, 2.6, 2.6, 2.6, 2.62]}, "next_atom_beyond_those_A": 4.11, "Voronoi_volume_A3": 13.4}, "nearest_atom_to_that_site_now_A": 1.96, "over_the_lowest_form_eV": {"r²SCAN": 2.91}}, {"form": "D", "antisites": ["Si on Mo, 4.1 Å from the empty site"], "element_of_the_empty_site": "Si", "emptiest_Si_site_before_it_was_emptied": {"neighbours_A": {"Si": [2.58, 2.63, 2.63, 2.63, 2.63, 3.2, 3.2, 3.2, 3.2], "Mo": [2.6, 2.6, 2.6, 2.6, 2.62]}, "next_atom_beyond_those_A": 4.11, "Voronoi_volume_A3": 13.4}, "nearest_atom_to_that_site_now_A": 2.43, "over_the_lowest_form_eV": {"r²SCAN": 3.08}}, {"form": "E", "antisites": ["Si on Mo, 5.2 Å from the empty site"], "element_of_the_empty_site": "Si", "emptiest_Si_site_before_it_was_emptied": {"neighbours_A": {"Si": [2.58, 2.63, 2.63, 2.63, 2.63, 3.2, 3.2, 3.2, 3.2], "Mo": [2.6, 2.6, 2.6, 2.6, 2.62]}, "next_atom_beyond_those_A": 4.11, "Voronoi_volume_A3": 13.4}, "nearest_atom_to_that_site_now_A": 2.47, "over_the_lowest_form_eV": {"r²SCAN": 3.1}}, {"form": "F", "antisites": ["Si on Mo, 5.2 Å from the empty site"], "element_of_the_empty_site": "Si", "emptiest_Si_site_before_it_was_emptied": {"neighbours_A": {"Si": [2.58, 2.63, 2.63, 2.63, 2.63, 3.2, 3.2, 3.2, 3.2], "Mo": [2.6, 2.6, 2.6, 2.6, 2.62]}, "next_atom_beyond_those_A": 4.11, "Voronoi_volume_A3": 13.4}, "nearest_atom_to_that_site_now_A": 2.29, "over_the_lowest_form_eV": {"r²SCAN": 3.38}}, {"form": "G", "antisites": ["Si on Mo, 3.2 Å from the empty site"], "atoms_between_sites": ["Mo"], "element_of_the_empty_site": "Mo", "emptiest_Mo_site_before_it_was_emptied": {"neighbours_A": {"Si": [2.6, 2.6, 2.6, 2.6, 2.6, 2.6, 2.6, 2.6, 2.62, 2.62], "Mo": [3.2, 3.2, 3.2, 3.2]}, "next_atom_beyond_those_A": 4.14, "Voronoi_volume_A3": 13.3}, "nearest_atom_to_that_site_now_A": 1.99, "over_the_lowest_form_eV": {"r²SCAN": 4.78}}, {"form": "H", "antisites": ["Si on Mo, 2.6 Å from the empty site", "Si on Mo, 2.6 Å from the empty site"], "atoms_between_sites": ["Mo"], "element_of_the_empty_site": "Si", "emptiest_Si_site_before_it_was_emptied": {"neighbours_A": {"Si": [2.58, 2.63, 2.63, 2.63, 2.63, 3.2, 3.2, 3.2, 3.2], "Mo": [2.6, 2.6, 2.6, 2.6, 2.62]}, "next_atom_beyond_those_A": 4.11, "Voronoi_volume_A3": 13.4}, "nearest_atom_to_that_site_now_A": 2.28, "over_the_lowest_form_eV": {"r²SCAN": 5.22}}], "main_hops": [{"hop": 1, "between_forms": ["C", "A"], "atoms_that_move_A": [["Si", 1.94], ["Si", 1.9]], "Si_at_the_top": {"neighbours_A": {"Mo": [2.4, 2.47, 2.79, 2.79], "Si": [2.55, 2.55, 2.62, 2.74, 2.74, 2.98, 3.05]}, "next_atom_beyond_those_A": 3.7, "Voronoi_volume_A3": 15.0, "Bader_charge_e": 0.01}, "top": "Its higher end, as no barrier was found between the two.", "top_over_its_two_ends_eV": {"r²SCAN": [0.0, 2.91]}, "top_over_the_lowest_form_eV": {"r²SCAN": 2.91}}, {"hop": 2, "between_forms": ["H", "G"], "atoms_that_move_A": [["Si", 1.85]], "Si_at_the_top": {"neighbours_A": {"Si": [2.39, 2.46, 2.56, 2.6, 2.83, 2.93, 2.97], "Mo": [2.41, 2.78]}, "next_atom_beyond_those_A": 3.01, "Voronoi_volume_A3": 15.1, "Bader_charge_e": -0.02}, "top": "Its higher end, as no barrier was found between the two.", "top_over_its_two_ends_eV": {"r²SCAN": [0.0, 0.44]}, "top_over_the_lowest_form_eV": {"r²SCAN": 5.22}}, {"hop": 3, "between_forms": ["C", "G"], "atoms_that_move_A": [["Mo", 1.94], ["Si", 1.81], ["Si", 1.13]], "Mo_at_the_top": {"neighbours_A": {"Si": [2.36, 2.44, 2.49, 2.56, 2.6]}, "next_atom_beyond_those_A": 2.88, "Voronoi_volume_A3": 16.5, "Bader_charge_e": 0.24}, "top_over_its_two_ends_eV": {"r²SCAN": [3.0, 1.12]}, "top_over_the_lowest_form_eV": {"r²SCAN": 5.9}}], "lowest_route_in_any_direction": {"hops_in_a_repeat": 6, "repeat_A": 3.2, "highest_hop": 3, "migration_barrier_eV": {"r²SCAN": 5.9, "PBEsol": 5.62, "RPBE": 5.33}}}], "at_the_interface": [{"defect": "the Mo vacancy", "searched": {"PET-MAD": {"starts": 792, "forms": 294, "paths": 507}, "r²SCAN": {"forms": 26, "paths": 17, "further_tops_looked_at": 53}}, "forms": [{"form": "A", "antisites": ["Mo on Si, 4.1 Å from the empty site", "Si on Mo, 2.6 Å from the empty site"], "atoms_between_sites": ["Si"], "element_of_the_empty_site": "Si", "emptiest_Si_site_before_it_was_emptied": {"height_A": -0.89, "neighbours_A": {"N": [1.81]}, "next_atom_beyond_those_A": 2.41, "Voronoi_volume_A3": 15.4}, "nearest_atom_to_that_site_now_A": 1.95, "over_the_lowest_form_eV": {"r²SCAN": 0.0}}, {"form": "B", "antisites": ["Si on Mo, 2.6 Å from the empty site"], "element_of_the_empty_site": "Si", "emptiest_Si_site_before_it_was_emptied": {"height_A": -0.89, "neighbours_A": {"N": [1.81]}, "next_atom_beyond_those_A": 2.41, "Voronoi_volume_A3": 15.4}, "nearest_atom_to_that_site_now_A": 1.9, "over_the_lowest_form_eV": {"r²SCAN": 0.39}}, {"form": "C", "antisites": ["Si on Mo, 2.6 Å from the empty site"], "element_of_the_empty_site": "Si", "emptiest_Si_site_before_it_was_emptied": {"height_A": -0.89, "neighbours_A": {"N": [1.81]}, "next_atom_beyond_those_A": 2.41, "Voronoi_volume_A3": 15.4}, "nearest_atom_to_that_site_now_A": 1.93, "over_the_lowest_form_eV": {"r²SCAN": 0.72}}, {"form": "D", "antisites": ["Si on Mo, 2.5 Å from the empty site"], "element_of_the_empty_site": "Si", "emptiest_Si_site_before_it_was_emptied": {"height_A": -0.86, "neighbours_A": {"N": [1.81]}, "next_atom_beyond_those_A": 2.41, "Voronoi_volume_A3": 15.5}, "nearest_atom_to_that_site_now_A": 1.92, "over_the_lowest_form_eV": {"r²SCAN": 0.78}}, {"form": "E", "antisites": ["Si on Mo, 3.6 Å from the empty site"], "element_of_the_empty_site": "Si", "emptiest_Si_site_before_it_was_emptied": {"height_A": -3.33, "neighbours_A": {"Mo": [2.42, 2.48, 2.53, 2.56, 2.8], "Si": [2.5, 2.56, 2.63, 2.76, 2.85, 2.98]}, "next_atom_beyond_those_A": 3.21, "Voronoi_volume_A3": 13.2}, "nearest_atom_to_that_site_now_A": 2.23, "over_the_lowest_form_eV": {"r²SCAN": 0.99}}, {"form": "F", "antisites": ["Si on Mo, 2.4 Å from the empty site"], "element_of_the_empty_site": "Si", "emptiest_Si_site_before_it_was_emptied": {"height_A": -3.33, "neighbours_A": {"Mo": [2.42, 2.48, 2.53, 2.56, 2.8], "Si": [2.5, 2.56, 2.63, 2.76, 2.85, 2.98]}, "next_atom_beyond_those_A": 3.21, "Voronoi_volume_A3": 13.2}, "nearest_atom_to_that_site_now_A": 2.4, "over_the_lowest_form_eV": {"r²SCAN": 1.09}}, {"form": "G", "antisites": ["Si on Mo, 2.4 Å from the empty site"], "element_of_the_empty_site": "Si", "emptiest_Si_site_before_it_was_emptied": {"height_A": -3.32, "neighbours_A": {"Mo": [2.41, 2.49, 2.52, 2.56, 2.81], "Si": [2.5, 2.55, 2.63, 2.76, 2.87, 2.99]}, "next_atom_beyond_those_A": 3.21, "Voronoi_volume_A3": 13.2}, "nearest_atom_to_that_site_now_A": 2.4, "over_the_lowest_form_eV": {"r²SCAN": 1.15}}, {"form": "H", "emptiest_Mo_site_before_it_was_emptied": {"height_A": -1.15, "neighbours_A": {"N": [2.21], "Si": [2.41, 2.51, 2.53, 2.56, 2.59, 2.74], "Mo": [2.81, 2.86]}, "next_atom_beyond_those_A": 3.18, "Voronoi_volume_A3": 13.3}, "nearest_atom_to_that_site_now_A": 2.06, "over_the_lowest_form_eV": {"r²SCAN": 1.23}}, {"form": "I", "emptiest_Mo_site_before_it_was_emptied": {"height_A": -1.04, "neighbours_A": {"N": [2.15], "Si": [2.51, 2.54, 2.54, 2.55, 2.55, 2.56]}, "next_atom_beyond_those_A": 2.84, "Voronoi_volume_A3": 12.9}, "nearest_atom_to_that_site_now_A": 2.05, "over_the_lowest_form_eV": {"r²SCAN": 1.24}}, {"form": "J", "emptiest_Mo_site_before_it_was_emptied": {"height_A": -1.15, "neighbours_A": {"N": [2.21], "Si": [2.42, 2.51, 2.53, 2.54, 2.55, 2.74], "Mo": [2.84, 2.84]}, "next_atom_beyond_those_A": 3.2, "Voronoi_volume_A3": 13.2}, "nearest_atom_to_that_site_now_A": 2.14, "over_the_lowest_form_eV": {"r²SCAN": 1.24}}, {"form": "K", "emptiest_Mo_site_before_it_was_emptied": {"height_A": -1.15, "neighbours_A": {"N": [2.21], "Si": [2.41, 2.51, 2.53, 2.56, 2.59, 2.74], "Mo": [2.81, 2.86]}, "next_atom_beyond_those_A": 3.18, "Voronoi_volume_A3": 13.3}, "nearest_atom_to_that_site_now_A": 2.15, "over_the_lowest_form_eV": {"r²SCAN": 1.27}}, {"form": "L", "emptiest_Mo_site_before_it_was_emptied": {"height_A": -1.15, "neighbours_A": {"N": [2.21], "Si": [2.42, 2.51, 2.53, 2.54, 2.55, 2.74], "Mo": [2.84, 2.84]}, "next_atom_beyond_those_A": 3.2, "Voronoi_volume_A3": 13.2}, "nearest_atom_to_that_site_now_A": 2.07, "over_the_lowest_form_eV": {"r²SCAN": 1.28}}, {"form": "M", "emptiest_Mo_site_before_it_was_emptied": {"height_A": -1.15, "neighbours_A": {"N": [2.21], "Si": [2.41, 2.51, 2.53, 2.56, 2.59, 2.74], "Mo": [2.81, 2.86]}, "next_atom_beyond_those_A": 3.18, "Voronoi_volume_A3": 13.3}, "nearest_atom_to_that_site_now_A": 1.42, "host_atoms_well_off_their_sites": 1, "over_the_lowest_form_eV": {"r²SCAN": 1.34}}], "main_hops": [{"hop": 1, "between_forms": ["M", "K"], "atoms_that_move_A": [["Si", 0.97]], "Si_at_the_top": {"height_A": -1.05, "neighbours_A": {"N": [1.86]}, "next_atom_beyond_those_A": 2.5, "Voronoi_volume_A3": 16.9, "Bader_charge_e": 0.67, "moment_muB": 0.0}, "top_over_its_two_ends_eV": {"r²SCAN": [0.7, 0.77]}, "top_over_the_lowest_form_eV": {"r²SCAN": 2.05}}, {"hop": 2, "between_forms": ["H", "I"], "atoms_that_move_A": [["Mo", 2.91]], "Mo_at_the_top": {"height_A": -1.05, "neighbours_A": {"N": [2.24, 2.78], "Si": [2.43, 2.47, 2.65, 2.89], "Mo": [2.76], "Al": [2.91]}, "next_atom_beyond_those_A": 2.96, "Voronoi_volume_A3": 15.3, "Bader_charge_e": 0.59}, "top_over_its_two_ends_eV": {"r²SCAN": [1.39, 1.38]}, "top_over_the_lowest_form_eV": {"r²SCAN": 2.62}}, {"hop": 3, "between_forms": ["I", "L"], "atoms_that_move_A": [["Mo", 2.91]], "Mo_at_the_top": {"height_A": -1.09, "neighbours_A": {"N": [2.23, 2.85], "Si": [2.42, 2.46, 2.65, 2.82], "Mo": [2.75], "Al": [2.85]}, "next_atom_beyond_those_A": 3.0, "Voronoi_volume_A3": 15.3, "Bader_charge_e": 0.57}, "top_over_its_two_ends_eV": {"r²SCAN": [1.42, 1.38]}, "top_over_the_lowest_form_eV": {"r²SCAN": 2.66}}, {"hop": 4, "between_forms": ["J", "M"], "atoms_that_move_A": [["Mo", 3.59], ["Si", 1.32]], "Mo_at_the_top": {"height_A": -0.94, "neighbours_A": {"N": [2.39, 2.46], "Si": [2.42, 2.43, 2.44, 2.51, 2.51]}, "next_atom_beyond_those_A": 2.79, "Voronoi_volume_A3": 13.3, "Bader_charge_e": 0.3}, "top_over_its_two_ends_eV": {"r²SCAN": [1.48, 1.38]}, "top_over_the_lowest_form_eV": {"r²SCAN": 2.72}}], "lowest_route_along_[-111]": {"hops_in_a_repeat": 6, "repeat_A": {"[-111]": 4.5, "the normal to [-111]": 7.84}, "highest_hop": 4, "migration_barrier_eV": {"r²SCAN": 2.72, "PBEsol": 2.33, "RPBE": 2.51}}, "lowest_route_along_the_normal_to_[-111]": {"hops_in_a_repeat": 6, "repeat_A": {"[-111]": 4.5, "the normal to [-111]": 7.84}, "highest_hop": 4, "migration_barrier_eV": {"r²SCAN": 2.72, "PBEsol": 2.33, "RPBE": 2.51}}}], "result": {"in the perfect crystal": {"migration_barrier_eV": {"r²SCAN": 5.9, "PBEsol": 5.62, "RPBE": 5.33}}, "along [-111]": {"migration_barrier_eV": {"r²SCAN": 2.72, "PBEsol": 2.33, "RPBE": 2.51}}, "along the normal to [-111]": {"migration_barrier_eV": {"r²SCAN": 2.72, "PBEsol": 2.33, "RPBE": 2.51}}, "segregation_energy_eV_negative_if_bound": {"r²SCAN": -2.63, "PBEsol": -2.24, "RPBE": -2.31}, "easiest_top_over_the_lowest_state_in_the_perfect_crystal_eV": {"r²SCAN": 0.1, "PBEsol": 0.09, "RPBE": 0.2}, "easiest_direction_less_the_perfect_crystal_eV": {"r²SCAN": -3.18, "PBEsol": -3.29, "RPBE": -2.82}, "agreement": "The methods agree on the sign. In r²SCAN, PBEsol and RPBE the migration barrier is lower along the interface. They span 0.47 eV, or 14% of the largest.", "with_the_segregation_energy_counted": {"about": "That difference plus the segregation energy is the change in the activation energy of the flux that this defect carries, while it's dilute and in equilibrium with the perfect crystal. A strongly bound one soon fills its sites, and then gains less. Another defect may carry more.", "easiest_direction_less_the_perfect_crystal_eV": {"r²SCAN": -5.81, "PBEsol": -5.53, "RPBE": -5.13}, "agreement": "The methods agree on the sign. In r²SCAN, PBEsol and RPBE that flux has a lower activation energy along the interface. They span 0.68 eV, or 12% of the largest."}, "log10_rates": {"about": "The common logarithm of (kT/h) exp(−E/kT), per second, with that migration barrier as E. The prefactor is assumed, and entropies and correlation are left out, so it may be off by a few powers of ten. It's for a defect that is already there.", "at_100_C": {"easiest direction": {"r²SCAN": -23.8, "PBEsol": -18.6, "RPBE": -21.0, "spread": 5.2}, "perfect crystal": {"r²SCAN": -66.8, "PBEsol": -63.0, "RPBE": -59.1, "spread": 7.7}}, "at_400_C": {"easiest direction": {"r²SCAN": -7.2, "PBEsol": -4.3, "RPBE": -5.6, "spread": 2.9}, "perfect crystal": {"r²SCAN": -31.0, "PBEsol": -28.9, "RPBE": -26.8, "spread": 4.2}}}}, "structures": {"of": "the Mo vacancy, at the interface, relaxed in r²SCAN", "cell_A": [[9.0347, 0.0, 0.0], [4.4959, 7.8367, 0.0], [1.1527, 0.6486, 26.192]], "interface_at_z_A": 13.1, "symbols": "Si Si Si Si Si Si Si Si N N N N N N N N N Al Al Al Al Al Al Al Al Al Mo Mo Mo Mo Si Si Si Si Si Si Si Si Si Si Si Si Si Si Si Si Si Si Si Si Si Si Si Si Si Si Si Si Si Si Si Si Si Si Si Si Si Si Si Si N N N N N N N N N Al Al Al Al Al Al Al Al Al N N N N N N N N N Al Al Al Al Al Al Al Al Al N N N N N N N N N Al Al Al Al Al Al Al Al Al Si Si Si Si Si Si Mo Mo Mo Mo Mo Mo Mo Mo Mo Mo Mo Mo Mo Mo Mo Mo Mo Mo Mo Mo Mo Mo", "lowest_form_A": [[3.21, 2.31, 24.91], [9.95, 3.62, 24.79], [7.7, 2.29, 24.82], [5.39, 3.58, 24.9], [5.43, 6.22, 24.81], [12.15, 7.5, 24.74], [9.95, 6.22, 24.81], [7.7, 7.52, 24.8], [4.28, 1.22, 21.63], [5.8, 3.82, 21.65], [7.31, 6.45, 21.56], [7.33, 1.23, 21.64], [8.83, 3.82, 21.56], [10.3, 6.43, 21.68], [10.33, 1.21, 21.51], [11.82, 3.8, 21.62], [13.35, 6.43, 21.63], [4.3, 2.95, 22.34], [5.85, 5.56, 22.3], [7.25, 8.18, 22.23], [7.34, 3.0, 22.3], [8.76, 5.53, 22.29], [10.31, 8.2, 22.34], [10.3, 2.91, 22.22], [11.84, 5.55, 22.33], [13.35, 8.19, 22.27], [9.97, 1.0, 24.8], [5.44, 1.0, 24.95], [12.21, 4.9, 24.95], [7.68, 4.9, 24.84], [7.64, 7.52, 0.89], [0.86, 0.98, 0.89], [12.17, 7.53, 0.83], [5.38, 0.98, 0.9], [5.4, 3.61, 0.89], [3.11, 4.91, 0.89], [9.91, 3.61, 0.89], [7.62, 4.9, 0.86], [8.75, 5.56, 3.15], [6.47, 6.86, 3.17], [4.24, 5.57, 3.15], [10.98, 6.86, 3.16], [6.51, 1.64, 3.16], [4.22, 2.94, 3.18], [1.98, 1.64, 3.17], [8.73, 2.94, 3.16], [9.85, 3.6, 5.42], [7.58, 4.89, 5.44], [5.35, 3.6, 5.45], [3.06, 4.89, 5.42], [12.11, 7.52, 5.43], [5.33, 0.98, 5.43], [7.6, 7.52, 5.46], [0.81, 0.97, 5.43], [1.93, 1.63, 7.69], [8.67, 2.92, 7.71], [6.44, 1.64, 7.73], [4.18, 2.92, 7.72], [4.19, 5.57, 7.68], [10.91, 6.85, 7.67], [8.66, 5.53, 7.78], [6.43, 6.84, 7.73], [7.53, 7.54, 9.94], [0.81, 0.99, 10.02], [11.93, 7.51, 9.85], [5.24, 1.0, 10.25], [5.36, 3.56, 9.95], [3.07, 4.82, 9.81], [10.74, 3.36, 12.26], [9.74, 3.61, 9.85], [4.42, 2.99, 13.98], [5.9, 5.57, 13.97], [7.44, 8.18, 14.05], [7.52, 3.02, 13.95], [8.99, 5.58, 14.02], [10.45, 8.25, 13.98], [10.53, 3.0, 14.04], [11.96, 5.64, 14.14], [13.48, 8.26, 13.87], [4.38, 1.23, 14.6], [5.95, 3.83, 14.63], [7.44, 6.48, 14.56], [7.48, 1.26, 14.62], [9.01, 3.86, 14.72], [10.47, 6.5, 14.71], [1.5, 1.22, 14.57], [2.96, 3.91, 14.74], [4.43, 6.5, 14.64], [4.43, 1.25, 16.51], [5.91, 3.84, 16.5], [7.4, 6.42, 16.49], [7.42, 1.24, 16.49], [8.93, 3.85, 16.56], [10.41, 6.48, 16.57], [1.38, 1.25, 16.49], [2.91, 3.86, 16.59], [4.41, 6.48, 16.53], [4.41, 2.97, 17.2], [5.9, 5.59, 17.17], [7.4, 8.19, 17.09], [7.41, 2.98, 17.19], [8.9, 5.6, 17.2], [10.4, 8.22, 17.21], [10.44, 2.97, 17.19], [11.92, 5.61, 17.22], [13.42, 8.21, 17.18], [4.36, 2.96, 19.08], [5.85, 5.57, 19.06], [7.36, 8.19, 19.0], [7.36, 2.96, 19.07], [8.87, 5.58, 19.07], [10.36, 8.19, 19.1], [10.38, 2.97, 19.05], [11.87, 5.59, 19.1], [13.36, 8.19, 19.05], [4.34, 1.22, 19.73], [5.85, 3.83, 19.75], [7.35, 6.46, 19.69], [7.37, 1.23, 19.75], [8.87, 3.84, 19.69], [10.36, 6.45, 19.77], [1.35, 1.22, 19.65], [2.84, 3.83, 19.73], [4.35, 6.45, 19.74], [10.62, 7.96, 12.22], [4.12, 3.4, 12.23], [8.73, 0.16, 12.07], [5.56, 5.28, 12.22], [9.36, 5.32, 12.28], [7.93, 3.23, 12.21], [5.38, 6.21, 0.9], [9.9, 6.22, 0.93], [3.12, 2.29, 0.97], [7.64, 2.3, 0.9], [6.49, 4.25, 3.18], [11.0, 4.25, 3.19], [4.24, 0.33, 3.19], [8.75, 0.33, 3.18], [7.59, 2.28, 5.45], [3.07, 2.29, 5.45], [9.84, 6.2, 5.45], [5.33, 6.21, 5.45], [8.7, 0.33, 7.73], [4.17, 0.35, 7.71], [10.97, 4.22, 7.7], [6.44, 4.24, 7.72], [7.45, 4.96, 10.59], [9.75, 6.22, 9.9], [3.04, 2.31, 10.05], [7.6, 2.23, 9.96], [5.23, 6.26, 9.94], [11.95, 5.88, 11.95]], "top_of_the_easiest_route_A": [[3.21, 2.31, 24.91], [9.95, 3.62, 24.79], [7.7, 2.29, 24.82], [5.39, 3.58, 24.9], [5.43, 6.22, 24.81], [12.15, 7.5, 24.74], [9.95, 6.22, 24.81], [7.7, 7.52, 24.8], [4.28, 1.22, 21.63], [5.8, 3.82, 21.65], [7.31, 6.45, 21.56], [7.33, 1.23, 21.64], [8.83, 3.82, 21.56], [10.3, 6.43, 21.68], [10.33, 1.21, 21.51], [11.82, 3.8, 21.62], [13.35, 6.43, 21.63], [4.3, 2.95, 22.34], [5.85, 5.56, 22.3], [7.25, 8.18, 22.23], [7.34, 3.0, 22.3], [8.76, 5.53, 22.29], [10.31, 8.2, 22.34], [10.3, 2.91, 22.22], [11.84, 5.55, 22.33], [13.35, 8.19, 22.27], [9.97, 1.0, 24.8], [5.44, 1.0, 24.95], [12.21, 4.9, 24.95], [7.68, 4.9, 24.84], [7.67, 7.52, 0.9], [0.89, 0.98, 0.9], [12.2, 7.54, 0.84], [5.42, 0.99, 0.9], [5.43, 3.61, 0.9], [3.14, 4.91, 0.9], [9.94, 3.61, 0.9], [7.66, 4.9, 0.86], [8.81, 5.57, 3.17], [6.53, 6.86, 3.17], [4.3, 5.57, 3.17], [11.04, 6.86, 3.16], [6.57, 1.65, 3.17], [4.28, 2.95, 3.19], [2.04, 1.65, 3.18], [8.8, 2.95, 3.17], [9.95, 3.61, 5.46], [7.67, 4.9, 5.46], [5.44, 3.62, 5.46], [3.15, 4.9, 5.45], [12.2, 7.52, 5.44], [5.42, 0.99, 5.44], [7.69, 7.53, 5.44], [0.9, 0.99, 5.44], [2.05, 1.65, 7.72], [8.8, 2.94, 7.74], [6.56, 1.65, 7.72], [4.3, 2.95, 7.76], [4.31, 5.56, 7.72], [11.05, 6.86, 7.71], [8.82, 5.58, 7.78], [6.56, 6.86, 7.69], [7.67, 7.55, 9.96], [0.96, 0.93, 9.97], [12.24, 7.48, 9.93], [5.38, 1.03, 10.01], [5.49, 3.62, 10.12], [3.19, 4.92, 10.03], [9.92, 3.61, 10.02], [7.62, 4.92, 10.1], [4.41, 2.88, 14.01], [5.67, 5.53, 13.87], [7.18, 8.3, 13.87], [7.45, 2.96, 13.89], [8.7, 5.64, 14.01], [10.32, 8.12, 13.83], [10.41, 2.97, 14.14], [11.71, 5.46, 14.12], [13.3, 8.14, 14.15], [4.28, 1.13, 14.52], [5.9, 3.82, 14.57], [7.15, 6.54, 14.48], [7.3, 1.21, 14.6], [8.89, 3.87, 14.69], [10.28, 6.42, 14.65], [1.25, 1.22, 14.73], [2.88, 3.78, 14.78], [4.16, 6.38, 14.67], [4.3, 1.19, 16.45], [5.82, 3.82, 16.47], [7.24, 6.45, 16.43], [7.27, 1.23, 16.5], [8.81, 3.84, 16.55], [10.28, 6.45, 16.54], [1.26, 1.22, 16.59], [2.83, 3.8, 16.63], [4.26, 6.41, 16.55], [4.34, 2.92, 17.18], [5.78, 5.56, 17.16], [7.29, 8.17, 17.14], [7.31, 2.95, 17.18], [8.76, 5.6, 17.16], [10.28, 8.18, 17.19], [10.32, 2.96, 17.2], [11.79, 5.56, 17.22], [13.28, 8.16, 17.17], [4.31, 2.94, 19.07], [5.79, 5.55, 19.05], [7.3, 8.17, 19.02], [7.3, 2.95, 19.06], [8.8, 5.58, 19.05], [10.3, 8.17, 19.08], [10.32, 2.96, 19.06], [11.8, 5.56, 19.11], [13.29, 8.17, 19.06], [4.3, 1.21, 19.74], [5.8, 3.82, 19.74], [7.29, 6.44, 19.69], [7.31, 1.21, 19.74], [8.81, 3.83, 19.69], [10.3, 6.43, 19.76], [1.28, 1.2, 19.64], [2.8, 3.81, 19.73], [4.29, 6.43, 19.74], [10.89, 7.86, 12.09], [4.22, 3.18, 12.24], [1.8, 1.84, 12.21], [4.9, 5.48, 12.17], [8.89, 5.32, 12.26], [8.13, 3.06, 12.18], [5.41, 6.22, 0.9], [9.93, 6.22, 0.93], [3.16, 2.3, 0.97], [7.68, 2.3, 0.9], [6.55, 4.26, 3.18], [11.06, 4.26, 3.2], [4.3, 0.34, 3.19], [8.81, 0.34, 3.17], [7.69, 2.29, 5.44], [3.17, 2.31, 5.46], [9.93, 6.21, 5.46], [5.42, 6.22, 5.44], [8.82, 0.34, 7.69], [4.31, 0.34, 7.71], [11.06, 4.26, 7.76], [6.56, 4.25, 7.7], [5.46, 6.22, 9.86], [9.91, 6.27, 10.12], [3.2, 2.3, 10.02], [7.66, 2.26, 9.93], [11.08, 4.25, 12.15], [8.86, 0.23, 12.06]]}, "run_times": ["search for forms and paths on the learned potential PET-MAD, 2 runs (152 atoms): 40 to 7,719 s each on 16 vCPUs (Intel Xeon, Intel Xeon 6975P-C).", "r²SCAN relaxations of forms, paths and saddles in the DFT code, 50 runs (80 to 152 atoms): 181 to 6,306 s each on 8 vCPUs (AMD EPYC, AMD EPYC 9755, Intel Xeon).", "search for forms and paths on the learned potential PET-MAD, 27 runs (80 to 152 atoms): 2 to 2,717 s each on 8 vCPUs (AMD EPYC, AMD EPYC 9755, Intel Xeon).", "r²SCAN relaxations of forms, paths and saddles in the DFT code, 26 runs (152 atoms): 13 to 51 s each on one H100.", "force constants on the learned potential PET-MAD, from which DFT's optimiser starts, 15 runs (152 atoms): 51 to 96 s each on 8 vCPUs (AMD EPYC 9755).", "r²SCAN single point, with a search for lower electronic states, in the DFT code, 19 runs (152 to 432 atoms): 40 to 71 s each on one H100.", "PBEsol stresses of the perfect crystal, for its lattice, in the DFT code (3 atoms): 20 s on 16 vCPUs (AMD EPYC).", "PBEsol single point, with a search for lower electronic states, in the DFT code, 4 runs (152 to 432 atoms): 21 to 35 s each on one H100.", "RPBE stresses of the perfect crystal, for its lattice, in the DFT code (3 atoms): 19 s on 16 vCPUs (AMD EPYC).", "RPBE single point, with a search for lower electronic states, in the DFT code, 4 runs (152 to 432 atoms): 23 to 32 s each on one H100.", "r²SCAN single point, with a search for lower electronic states, in the DFT code (153 atoms): 66 s on one H200.", "PBEsol single point, with a search for lower electronic states, in the DFT code (153 atoms): 22 s on one H200.", "RPBE single point, with a search for lower electronic states, in the DFT code (153 atoms): 23 s on one H200.", "r²SCAN single point, with a search for lower electronic states, in the DFT code, 12 runs (80 to 81 atoms): 213 to 582 s each on 8 vCPUs (AMD EPYC, Intel Xeon).", "PBEsol single point, with a search for lower electronic states, in the DFT code, 5 runs (80 to 81 atoms): 78 to 259 s each on 8 vCPUs (AMD EPYC, Intel Xeon).", "RPBE single point, with a search for lower electronic states, in the DFT code, 5 runs (80 to 81 atoms): 91 to 250 s each on 8 vCPUs (AMD EPYC).", "r²SCAN relaxation (80 atoms): 47 s on 8 vCPUs (AMD EPYC).", "rev-vdW-DF2 stresses of the perfect crystal, for its lattice, in the DFT code (3 atoms): 36 s on 16 vCPUs (Intel Xeon).", "rev-vdW-DF2 single point, with a search for lower electronic states, in the DFT code, 2 runs (80 to 81 atoms): 110 to 112 s each on 8 vCPUs (AMD EPYC).", "r²SCAN relaxation (431 atoms): 21 s on one H100.", "rev-vdW-DF2 single point, with a search for lower electronic states, in the DFT code, 2 runs (431 to 432 atoms): 30 to 34 s each on one H100."]}